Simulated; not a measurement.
{"formula": "Zr4Ni2Ga5", "space_group": "P2/m", "property": "orbital make-up of the electronic states", "method": {"name": "r²SCAN, with Löwdin's projections of the states", "program": "our DFT code", "known_error": "In our tests on 61 crystals, our DFT code and VASP agreed within 0.05 eV on a centre and 1 point on a share nine times in ten, but another choice of orbitals often changes a share by 10 to 60% of itself, and typically moves a centre by 0.1 eV, or by 0.3 for an early metal's d and 0.7 for a metal's p."}, "notes": ["Our DFT code projects the states on free atoms' orbitals, made orthogonal by Löwdin's method, and our own script averages over energy, so counts and shares are approximate.", "A shell's centre is the mean energy of the middle 80% of its filled states, over all its element's atoms, and its marks are the means around their 10% and 90% points. Its count includes its share of the bonds, so a formally empty shell has one too.", "Energies are from the Fermi level, and states are counted down to −12 eV, or −17 for Zr 4d, Ga 4s and Ga 4p. A shell may have gaps between its marks, so its centre is a mean and needn't be a level. Weight in a distant band can pull a mark far out, and the centre too.", "Densities of states are of both spins, and are converged to about 5%, except beside narrow peaks and in dips. Those at the Fermi level are averaged over about 0.1 eV, so beside a steep edge they take in its tail.", "The rest of the states lies in shells that aren't named, such as most elements' outer s, or in no orbital, as between the atoms. Most metals' empty p shells aren't projected on, so their neighbours' counts and shares take in part of that weight."], "values": {"filled_shells": {"Zr 4d": {"electrons_per_atom": 3.1, "centre_eV": -2.24, "lower_mark_eV": -5.5, "upper_mark_eV": -0.4}, "Ni 3d": {"electrons_per_atom": 8.8, "centre_eV": -2.47, "lower_mark_eV": -3.5, "upper_mark_eV": -1.3}, "Ga 4s": {"electrons_per_atom": 1.1, "centre_eV": -6.62, "lower_mark_eV": -9.1, "upper_mark_eV": -2.8}, "Ga 4p": {"electrons_per_atom": 2.2, "centre_eV": -2.92, "lower_mark_eV": -7.2, "upper_mark_eV": -0.6}}, "states_at_the_fermi_level_per_eV_per_atom": 0.48, "mean_states_per_eV_per_atom_in_ranges_from_the_fermi_level": {"−1.5 to 0 eV": 0.67, "−0.3 to 0 eV": 0.55, "0 to 0.3 eV": 0.47, "0 to 1.5 eV": 0.5}, "shares_at_the_fermi_level_percent": {"Zr 4d": 55, "Ga 4p": 21, "Ni 3d": 16, "Ga 4s": 2, "the rest": 6}, "states_at_the_fermi_level_per_eV_per_atom_of_its_element": {"Zr 4d": 0.72, "Ni 3d": 0.42, "Ga 4s": 0.024, "Ga 4p": 0.23}}, "structure": {"cell": {"a": 6.797, "b": 3.241, "c": 8.624, "beta": 94.31}, "sites": [["Zr", "2m", 0.256, 0, 0.557], ["Zr", "2m", 0.3277, 0, 0.1306], ["Ni", "2n", 0.4302, 0.5, 0.3636], ["Ga", "1b", 0, 0.5, 0], ["Ga", "2n", 0.0542, 0.5, 0.3086], ["Ga", "2n", 0.32, 0.5, 0.8422]], "relaxed_in": "r²SCAN", "starting_structure": "a guess, made by putting other elements into a structure that a learned potential had relaxed, and scaling its cell"}, "ground_state": {"method": "r²SCAN", "program": "our DFT code", "energy_above_hull_meV_per_atom": 127, "magnetic_order": "none"}, "notes_on_the_results": {"notes": ["Within 1.5 eV of the Fermi level the density of states, per eV and atom and averaged over about 0.1 eV, is highest (0.96) at the lower end of that range. Within 1.5 eV of the Fermi level it is lowest (0.33) at +0.75 eV."]}, "run_times": {"this_property": ["Our DFT code, r²SCAN single point with density of states (11 atoms, 264 k-points, 1,600-point k-mesh for the density of states): 48 s on 16 vCPUs (AMD EPYC)."]}}